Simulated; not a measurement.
{"formula": "Rb2LiLuF6", "space_group": "Fm-3m", "property": "Bader charges", "method": {"name": "r²SCAN, with Bader's analysis of the density", "program": "our DFT code", "known_error": "In our tests on over 100 crystals, our DFT code's and VASP's mean charges of an element differed by 0.01 e in the median, and by about 0.3 e at most, in perchlorates, where our DFT code's match a calculation with all the electrons."}, "notes": ["A Bader charge is not an oxidation state: in a salt it's usually smaller, and in an alloy it also counts how the atoms share the space.", "Our own script averages the atoms' charges, and gives any maximum of the density on a bond between two like atoms of a non-metal or metalloid to those atoms.", "The remaining notes are on the crystal's structure and ground state.", "r²SCAN puts Lu's filled 4f levels above fluorine's 2p band, so a fluoride's gap can be too narrow in r²SCAN. In our tests two Lu fluorides' gaps lay 1.2 to 1.3 eV under those with Y in place of Lu, against 0.2 to 0.3 in HSE06.", "The gap of a halide in r²SCAN is typically 25 to 35% too narrow, by our tests."], "values": {"mean_charges_e": {"Rb": 0.9, "Li": 0.93, "Lu": 2.31, "F": -0.84}, "mean_basin_volumes_Å3": {"Rb": 23.1, "Li": 3.2, "Lu": 11.4, "F": 15.1}}, "structure": {"cell": {"a": 8.466}, "sites": [["Rb", "8c", 0.25, 0.25, 0.25], ["Li", "4a", 0, 0, 0], ["Lu", "4b", 0.5, 0.5, 0.5], ["F", "24e", 0.2485, 0, 0]], "relaxed_in": "r²SCAN", "starting_structure": "a guess, made by putting other elements into another crystal's structure, and relaxing or resizing it with learned potentials"}, "ground_state": {"method": "r²SCAN", "program": "our DFT code", "energy_above_hull_meV_per_atom": 13, "magnetic_order": "none"}, "run_times": {"this_property": ["Our DFT code, r²SCAN single point with Bader charges (10 atoms, 7×7×7 k-mesh): 10 s on 4 vCPUs (Intel Xeon)."]}}